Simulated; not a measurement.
{"reaction": "VCl4 + CH3 → VCl3 + CH3Cl", "what": "Abstraction in the gas: CH3 takes Cl from V.", "about": "One reaction of two uncharged molecules in the gas. The first is a precursor for atomic layer or chemical vapour deposition, a fragment of one or the product of its earlier exchanges, and the other a co-reactant, etchant, by-product or radical that it may meet. Such reactions run where doses overlap, and are only analogues of those on a surface. The reaction was listed by rule, so the same pair may react faster in another way, and its molecules may never have been made. Each is taken as a monomer, though some, such as BH3 and many of Al's, dimerise. Formulas show which atoms are joined, and no multiple bonds.", "method": {"program": "PySCF 2.15.1, in Gaussian basis sets with density fitting. Elements beyond Kr have scalar-relativistic core potentials, and lighter ones no relativity.", "search": "The learned potential OrbMol-v2 searched each molecule's shapes, conformers and spins. It sought the path from random guesses with the bonds half made, and by drawing the free molecules together, and followed each saddle down on both sides. Isomers of one complex are taken to interconvert freely.", "structures": "The lowest few forms of each molecule and the lowest path's saddles were relaxed in ωB97X-D3(BJ), in def2-TZVP with def2-SVP on C and H. So were that path's intermediates, and the reactants' complex and the deepest one where the potential binds them by over 34 kJ/mol, in one whole spin. That functional also gave the harmonic vibrations (by finite differences), the dipoles, the Mayer bond orders and the Hirshfeld charges, whose free atoms are spherical, spin-restricted Hartree–Fock ones.", "energies": "Single points on those structures in def2-TZVPD, with no counterpoise correction. ωB97M-V is the main method, and each molecule has the spin that is lowest in it. Open shells are unrestricted, and so is a singlet saddle, pair's complex or molecule with a partly filled d shell, where ωB97X-D3(BJ) finds that lower. Those states were tested for stability only in that functional, from which the others start. The d⁰ molecules of Cr, Ru and Os were tested too, unless a doubt says otherwise, but are taken as open shells only where all four functionals prefer that by 8 kJ/mol or more, since exact exchange favours it. Other singlet molecules are restricted and untested. r²SCAN has no exact exchange, and usually puts barriers too low. Spin–orbit coupling is left out, but for the levels of free O, OH and halogen atoms, which are from separate first-order PBE0 runs in our DFT code.", "CCSD(T)": "On restricted Hartree–Fock orbitals with a frozen core, in def2-TZVPP, plus MP2's change on going to def2-QZVPP. It isn't extrapolated to a complete basis. Transition metals' outer s and p shells, and the d shells of Ga to Br and In to I, are correlated in these valence bases with no counterpoise correction, which overbinds their saddles and complexes (by up to 26 kJ/mol, or 39%, in a few tests in MP2).", "thermal_terms": "Ideal gases at 1 bar, of rigid rotors with unscaled harmonic vibrations, each in one conformer. The entropy of modes under about 100 cm⁻¹ is damped by Grimme's formula. All the methods share these terms.", "rates": "Transition-state theory from the free reactants over each saddle, with Eckart's tunnelling. That is in series with their meeting, as hard spheres 5 Å across, and with the products' parting, by detailed balance with such a meeting (or for a single product, with its falling apart at kT/h). They're forward rates, in the limit of high pressure, with any complex in a steady state. An error of 10 kJ/mol changes one eightfold at 300 °C. The shared entropies' error can be tenfold too, and isn't in the spread."}, "known_errors": ["Against measurements on small molecules, ωB97M-V missed three of our five marks. Its reaction enthalpies are off by 7 kJ/mol on average (8%) in 27 cases with no transition metal, which passed, and by 20 (24%) in 14 with one, which missed. Its 16 rates of abstraction are off threefold on average, which passed. Its 12 other rates are off twentyfold, and their changes between like cases by 106%, which missed. The worst are its only two of transition metals: Ti(NMe2)4 with NH3 is ten million times too slow, for no known reason, and Fe(CO)4 with H2, which changes spin, 20,000 times too fast. Its 20 activation energies are off by 7 kJ/mol (42%), which missed. In that order CCSD(T), which lacks that Ti case, is off by 6%, 16%, elevenfold, eightfold and 21%. Four more cases have no calculated rate. Nearly all the rates are of silanes and germanes, and none is of Mo, W, Ru, Rh or Ir, nor of an exchange between centres, a silylation, an addition to an oxo or a transfer of O.", "In 47 random cases with a rate, most of them small, a separate search from other random starts gave one over ten times higher in 1 (2%), by 300,000 times, and over ten times lower in 2.", "DFT refines only the potential's lowest saddle for a stage, unless that fails. "], "molecules": {"VCl4": {"spin": "doublet", "reacting_bonds": ["V–Cl 2.12 Å, order 1.20"], "charges_e": ["V +0.34"], "dipole_D": 0.0, "symmetry_number": 12}, "CH3": {"spin": "doublet", "dipole_D": 0.0, "symmetry_number": 6}, "VCl3": {"spin": "triplet", "other_spins_over_it_kJ_mol": {"singlet, as one determinant that mixes spins (⟨S²⟩ is 0.93 in ωB97M-V), so the pure spin's gap can be twice this": {"ωB97M-V": 39.8, "PW6B95-D3(BJ)": 39.0, "PBE0-D3(BJ)": 39.4, "r²SCAN-D4": 36.5}}, "charges_e": ["V +0.45"], "dipole_D": 0.45, "symmetry_number": 6}, "CH3Cl": {"spin": "singlet", "reacting_bonds": ["C–Cl 1.77 Å, order 0.97"], "charges_e": ["C -0.08"], "dipole_D": 1.95, "symmetry_number": 3}}, "reaction_enthalpy_at_298_K_kJ_mol": {"ωB97M-V": -86.7, "PW6B95-D3(BJ)": -70.1, "PBE0-D3(BJ)": -62.7, "r²SCAN-D4": -4.1, "CCSD(T)": -38.4, "range": "82.6 kJ/mol, 158% of their mean size", "signs": "agree"}, "of_which_zero_point_kJ_mol": 16.3, "reaction_entropy_at_298_K_J_mol_K": 19.0, "ωB97M-V_reaction_free_energy_at_1_bar_kJ_mol": {"100 °C": -93.7, "200 °C": -95.0, "300 °C": -95.9, "400 °C": -96.7}, "paths": [{"whole_spin": "triplet", "tries": 192, "path": "The lowest found. A lower one may exist.", "stages": [{"saddle_between": "the reactants' complex and the products' complex, by descents in DFT", "imaginary_mode_cm-1": "540i", "enthalpy_over_the_free_reactants_at_298_K_kJ_mol": {"ωB97M-V": 12.6, "PW6B95-D3(BJ)": -2.2, "PBE0-D3(BJ)": -2.3, "r²SCAN-D4": -7.0, "CCSD(T)": 15.3, "range": "22.3 kJ/mol, of values near zero", "signs": "differ"}, "of_which_zero_point_kJ_mol": 6.7, "entropy_at_298_K_J_mol_K": -105.9, "parting": ["V–Cl 2.12 Å, order 1.13"], "forming": ["C–Cl 2.65 Å, order 0.15"], "other_bonds_between_the_two": ["V–C 3.83 Å, order 0.15"], "charge_on_the_first_reactants_atoms_e": -0.09, "spin_on_them": 1.23, "structure_Å": "V 0.00 0.00 0.00; Cl 1.12 0.42 -1.77; Cl -1.79 -1.09 -0.40; Cl -0.56 1.85 0.87; Cl 1.13 -1.09 1.44; C -2.00 1.26 3.01; H -1.19 0.70 3.49; H -2.76 0.72 2.44; H -2.20 2.28 3.33"}], "lowest_complexes_found": [{"what": "the products' complex", "enthalpy_over_the_free_reactants_at_298_K_kJ_mol": {"ωB97M-V": -177.7, "PW6B95-D3(BJ)": -155.4, "PBE0-D3(BJ)": -150.2, "r²SCAN-D4": -93.2, "range": "84.5 kJ/mol, 59% of their mean size", "signs": "agree"}, "entropy_at_298_K_J_mol_K": -117.9, "parting": ["V–Cl 2.41 Å, order 0.47"], "forming": ["C–Cl 1.79 Å, order 0.89"], "charge_on_the_first_reactants_atoms_e": -0.19, "spin_on_them": 1.99}]}], "rates": {"°C": [100, 200, 300, 400], "log10_rate_constant_cm3_per_molecule_and_s": {"ωB97M-V": [-13.7, -13.3, -13.0, -12.8], "PW6B95-D3(BJ)": [-11.7, -11.7, -11.7, -11.7], "PBE0-D3(BJ)": [-11.7, -11.7, -11.7, -11.7], "r²SCAN-D4": [-11.1, -11.2, -11.3, -11.3], "CCSD(T)": [-14.1, -13.6, -13.3, -13.0], "range": [3.0, 2.4, 2.0, 1.7]}, "ωB97M-V_log10_chance_per_collision": [-4.5, -4.1, -3.9, -3.7], "ωB97M-V_limited_at_300_°C_by": "a saddle", "ωB97M-V_tunnelling_factor_at_the_highest_saddle": [1.2, 1.1, 1.1, 1.1]}, "doubts": ["Some of these results are doubtful; see the notes after them."], "notes_on_the_results": {"doubts": ["CCSD(T) is unsure for the triplet saddle, whose T1 diagnostic is 0.046."]}, "run_times": ["search over shapes, conformers and spins, with the learned potential OrbMol-v2, 4 runs (4 to 5 atoms): 13 to 15 s each on 4 vCPUs (AMD EPYC).", "ωB97X-D3(BJ) relaxations and vibrations, and single points in four functionals, in PySCF, 2 runs (4 to 5 atoms): 1,055 to 1,473 s each on 16 vCPUs (AMD EPYC).", "ωB97X-D3(BJ) relaxations and vibrations, and single points in four functionals, in PySCF, 2 runs (4 to 5 atoms): 17 to 38 s each on 4 vCPUs (AMD EPYC).", "search for a reaction's path, with the learned potential OrbMol-v2, 2 runs (9 atoms): 129 to 256 s each on 16 vCPUs (AMD EPYC).", "ωB97X-D3(BJ) saddle search and vibrations, and single points in four functionals, in PySCF (9 atoms): 2,134 s on 8 vCPUs (AMD EPYC).", "ωB97X-D3(BJ) relaxation of a complex, its vibrations, and single points in four functionals, in PySCF (9 atoms): 860 s on 8 vCPUs (AMD EPYC).", "CCSD(T) in a triple-zeta basis, and MP2 in that and a quadruple-zeta one, in PySCF, 2 runs (5 to 9 atoms): 1,259 to 18,066 s each on 16 vCPUs (AMD EPYC, Intel Xeon).", "CCSD(T) in a triple-zeta basis, and MP2 in that and a quadruple-zeta one, in PySCF, 2 runs (4 to 5 atoms): 11 to 18 s each on 4 vCPUs (AMD EPYC).", "CCSD(T) in a triple-zeta basis, and MP2 in that and a quadruple-zeta one, in PySCF (4 atoms): 536 s on 8 vCPUs (AMD EPYC)."]}